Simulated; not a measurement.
{"material": "Pm-3m LiTl(110) on P3₁21 Se(10-10)", "family": "metals on semiconductors and insulators", "design": {"substrate": "Se", "film": "LiTl", "fit": 1}, "method": "One abrupt interface between two stoichiometric slabs in vacuum, at 0 K, with the film strained to the substrate. Indices are on the axes of each space group's standard setting. Each crystal was relaxed beforehand in r²SCAN+rVV10 in VASP. The learned potential PET-MAD ranked its faces and endings, and with D3 chose the arrangement, and but for magnetic metals and some other magnets set the film's thinning and inner displacements and each slab's far face, which DFT holds as they are. r²SCAN+rVV10 in our DFT code (PAW, 480 eV, dipole correction) relaxed up to 6 Å on each side of the interface, and the same atoms of each slab alone, for up to three pairs of endings. The values are those of the pair with the highest work of separation less the cost of its two cuts, which is the potential's less what the bare slabs gain in DFT. Band edges are those of the unstrained bulk crystals in HSE06, plus any spin–orbit shift from r²SCAN in VASP, lined up by the atoms' potentials in each slab's middle, and followed to the interface along any field there.", "check_against_measurements": {"summary": "The barriers were compared with published measurements on 249 pairs, whatever face was measured and with a pair's two barriers related by its measured gap, and were 0.45 eV off for electrons and 0.53 for holes (root mean square), with the largest misses on wide gaps. Their differences between two substrates under one metal beat predicting none, though for electrons only narrowly without the gaps of over 5 eV, but those between two metals on one substrate didn't: they were 0.44 eV off against 0.38, though 70% of those measured at 0.2 eV or more had the right sign. The works were compared with those of 62 pairs, mostly from liquid drops on ceramics or glass and then raised by 28% (the median by which the solid metals' calculated surface energies exceed their liquids' measured surface tensions), and were 0.76 J/m² too high on average, most of all on nitrides, SiC and diamond, and their differences were worse than predicting none (1.04 against 0.54 J/m²). The dipole is unchecked. Where two metals' barriers were calculated to differ by 0.65 eV or more, the measured difference was typically a third of that, so a ranking of metals is the calculation's, and may not hold in real contacts. The 25 electron barriers that were calculated at 0.6 eV or less, with 1.5 eV or more for holes, were 0.5 eV too low on average. About a fifth of the library was added after this comparison: most of its magnets, ordered alloys and semimetals, every crystal of over 24 atoms, and those with Pr, Nd or a noble gas. Eleven electron barriers with those metals, seven of them Cr's, were then 0.77 eV off, or 0.43 without Cr on BN, which was 2.2 eV too low. Three more were stopped unfinished.", "properties": {"electron barrier": {"bar": "missed, with an error in a change of substrate of 0.63 eV, against a bar of 0.40 and 1.31 for predicting no change", "least_change_taken_as_resolved": "0.65 eV"}, "hole barrier": {"bar": "missed, with an error in a change of substrate of 0.80 eV, against a bar of 0.40 and 1.71 for predicting no change", "least_change_taken_as_resolved": "0.8 eV"}}, "failed": {"a barrier's change between two metals on one substrate": "an error of 0.44 eV, against a bar of 0.40 and 0.38 for predicting no change", "work of separation": "an error in a change of 1.04 J/m², against a bar of 0.45 and 0.54 for predicting no change"}}, "known_limit": "Against measurements of liquid metals on crystals with a gap, this method's works of separation did worse than predicting no change. They are those of ideal, clean faces, and can be many times the measured ones, above all on diamond, SiC and nitrides.", "warnings": ["Nothing tests how far the two crystals would react in time, or whether this interface could be grown. Other faces, endings or oxygen contents can give very different values."], "caution": "Some of these results are doubtful; see the notes after them.", "substrate": {"formula": "Se", "space_group": "P3_121", "lattice_lengths_A": [4.312, 4.312, 5.031], "face": "(10-10)", "cells_in_the_ending": 1, "outer_planes_before_relaxing": "Se, Se at 0.9 Å, Se at 1.7 Å", "hse06_gap_eV": 1.57, "r2scan_rvv10_gap_without_spin_orbit_coupling_eV": 1.09, "spin_orbit_coupling_included": true, "bare_ionisation_energy_eV": 5.42, "bare_electron_affinity_eV": 3.84}, "film": {"formula": "LiTl", "space_group": "Pm-3m", "lattice_lengths_A": [3.43, 3.43, 3.43], "face": "(110)", "cells_in_the_ending": 1, "outer_planes_before_relaxing": "LiTl, LiTl at 2.4 Å", "on_the_relaxed_bare_face": "each element's outermost atom lies at a depth of 0.0 Å for Li and 0.1 Å for Tl", "note": "The lattice lengths are the unstrained crystal's, and the bare levels the strained film's.", "bare_work_function_eV": 3.6}, "fit": "5 cells of LiTl(110) on 4 of Se(10-10), with [1-10] along [0001], in 86.8 Å² and 122 atoms; the film is strained by +3.7% and +0.6% in the plane and −0.5% along its normal", "values": {"electron_barrier_eV": 0.9, "hole_barrier_eV": 0.68, "work_of_separation_J_per_m2": 1.74, "shortest_distance_across_A": 2.38, "interface_dipole_eV": -1.15}, "standard_errors": {}, "definitions": {"electron_barrier_eV": "The substrate's conduction edge less the Fermi level.", "hole_barrier_eV": "The Fermi level less the substrate's valence edge.", "work_of_separation_J_per_m2": "The energy to part the interface into two relaxed slabs, with the film still strained.", "shortest_distance_across_A": "The shortest distance between an atom of the substrate and one of the film.", "interface_dipole_eV": "How far joining raises the film's levels against the substrate's, from where a common vacuum level puts them."}, "search": ["the learned potential PET-MAD, with D3's dispersion, relaxed 32 placings, and has a work of separation of 0.89 J/m² for this one", "Se ends, before relaxing and in one cell of its face, in Se, Se at 0.9 Å, Se at 1.7 Å", "LiTl ends, before relaxing and in one cell of its face, in LiTl, LiTl at 2.4 Å"], "other_endings": [], "bonding": "shortest distance across 2.38 Å (Li–Se, the film's atom first); contacts within 1.17 times their covalent radii and 0.7 Å of both atoms' shortest: Li–Se 17.3 per nm² at 2.38–2.76 Å, Tl–Se 10.4 per nm² at 2.76–3.06 Å", "structure": {"cell_A": [[0.0, 5.031, 0.0], [-17.248, 0.0, 0.0], [0.0, 0.0, 46.08]], "symbols": "Se Se Se Se Se Se Se Se Se Se Se Se Se Se Se Se Se Se Se Se Se Se Se Se Se Se Se Se Se Se Se Se Se Se Se Se Se Se Se Se Se Se Se Se Se Se Se Se Se Se Se Se Se Se Se Se Se Se Se Se Se Se Se Se Se Se Se Se Se Se Se Se Li Tl Li Tl Li Tl Li Tl Li Tl Li Tl Li Tl Li Tl Li Tl Li Tl Li Tl Li Tl Li Tl Li Tl Li Tl Li Tl Li Tl Li Tl Li Tl Li Tl Li Tl Li Tl Li Tl Li Tl Li Tl", "substrate_atoms": 72, "positions_from_the_learned_potential_A": [[-10.33, 4.93, 6.85], [-11.75, 1.6, 7.63], [-10.32, 3.26, 8.55], [-12.48, 5.02, 10.73], [-9.61, 1.68, 11.58], [-12.44, 3.35, 12.43], [-10.29, 0.0, 14.46], [-11.76, 1.68, 15.31], [-10.29, 3.35, 16.16], [-12.44, 0.0, 18.19], [-9.61, 1.68, 19.04], [-12.44, 3.35, 19.89], [-10.29, 0.0, 21.93], [-11.74, 1.68, 22.79], [-10.29, 3.37, 23.64], [-12.27, 0.24, 25.75], [-9.41, 1.64, 26.49], [-11.91, 3.54, 27.56], [-6.02, 4.93, 6.85], [-7.44, 1.6, 7.63], [-6.0, 3.26, 8.55], [-8.17, 5.02, 10.73], [-5.29, 1.68, 11.58], [-8.13, 3.35, 12.43], [-5.98, 0.0, 14.46], [-7.45, 1.68, 15.31], [-5.98, 3.35, 16.16], [-8.13, 0.0, 18.19], [-5.29, 1.68, 19.04], [-8.13, 3.35, 19.89], [-5.98, 0.0, 21.93], [-7.42, 1.67, 22.79], [-5.94, 3.36, 23.62], [-7.96, 0.11, 25.66], [-5.37, 1.55, 26.46], [-7.91, 3.45, 27.6], [-1.71, 4.93, 6.85], [-3.13, 1.6, 7.63], [-1.69, 3.26, 8.55], [-3.86, 5.02, 10.73], [-0.98, 1.68, 11.58], [-3.82, 3.35, 12.43], [-1.66, 0.0, 14.46], [-3.14, 1.68, 15.31], [-1.66, 3.35, 16.16], [-3.82, 0.0, 18.19], [-0.98, 1.68, 19.04], [-3.82, 3.35, 19.89], [-1.66, 0.0, 21.93], [-3.13, 1.67, 22.8], [-1.67, 3.36, 23.62], [-3.84, 0.06, 25.71], [-1.15, 1.65, 26.48], [-3.93, 3.46, 27.66], [-14.65, 4.93, 6.85], [-16.06, 1.6, 7.63], [-14.63, 3.26, 8.55], [-16.79, 5.02, 10.73], [-13.92, 1.68, 11.58], [-16.76, 3.35, 12.43], [-14.6, 0.0, 14.46], [-16.07, 1.68, 15.31], [-14.6, 3.35, 16.16], [-16.76, 0.0, 18.19], [-13.92, 1.68, 19.04], [-16.76, 3.35, 19.89], [-14.6, 0.0, 21.93], [-16.04, 1.68, 22.82], [-14.6, 3.38, 23.65], [-16.8, 0.15, 25.71], [-13.56, 1.84, 26.75], [-17.0, 3.46, 27.45], [-16.13, 3.57, 39.23], [-0.61, 1.05, 39.12], [-16.12, 1.06, 36.7], [-0.61, 3.57, 36.87], [-16.12, 3.57, 34.41], [-0.6, 1.05, 34.41], [-16.11, 1.06, 32.15], [-0.67, 3.6, 31.96], [-16.01, 3.61, 29.74], [-0.51, 1.11, 29.79], [-2.33, 3.57, 39.23], [-4.06, 1.05, 39.12], [-2.33, 1.06, 36.7], [-4.06, 3.57, 36.87], [-2.32, 3.57, 34.41], [-4.05, 1.05, 34.41], [-2.32, 1.07, 32.13], [-4.05, 3.58, 31.88], [-1.84, 3.65, 29.04], [-3.92, 1.04, 29.65], [-5.78, 3.57, 39.23], [-7.5, 1.05, 39.12], [-5.78, 1.06, 36.7], [-7.5, 3.57, 36.87], [-5.77, 3.57, 34.41], [-7.5, 1.05, 34.41], [-5.76, 1.07, 32.05], [-7.51, 3.59, 31.91], [-5.87, 3.65, 29.24], [-7.55, 1.09, 29.66], [-9.23, 3.57, 39.23], [-10.95, 1.05, 39.12], [-9.23, 1.06, 36.7], [-10.95, 3.57, 36.87], [-9.22, 3.57, 34.41], [-10.95, 1.05, 34.41], [-9.23, 1.09, 32.09], [-10.91, 3.61, 32.02], [-9.57, 3.74, 29.39], [-11.02, 1.18, 29.7], [-12.68, 3.57, 39.23], [-14.4, 1.05, 39.12], [-12.68, 1.06, 36.7], [-14.4, 3.57, 36.87], [-12.67, 3.57, 34.41], [-14.4, 1.05, 34.41], [-12.67, 1.08, 32.12], [-14.42, 3.56, 32.09], [-12.78, 3.73, 29.83], [-14.42, 1.1, 29.71]], "relaxed_positions_A": [[-10.33, 4.93, 6.85], [-11.75, 1.6, 7.63], [-10.32, 3.26, 8.55], [-12.48, 5.02, 10.73], [-9.61, 1.68, 11.58], [-12.44, 3.35, 12.43], [-10.29, 0.0, 14.46], [-11.76, 1.68, 15.31], [-10.29, 3.35, 16.16], [-12.44, 0.0, 18.19], [-9.61, 1.68, 19.04], [-12.44, 3.35, 19.89], [-10.29, 0.0, 21.93], [-11.71, 1.66, 22.85], [-10.24, 3.35, 23.64], [-13.39, 0.08, 25.99], [-8.99, 1.1, 27.21], [-11.48, 3.22, 28.8], [-6.02, 4.93, 6.85], [-7.44, 1.6, 7.63], [-6.0, 3.26, 8.55], [-8.17, 5.02, 10.73], [-5.29, 1.68, 11.58], [-8.13, 3.35, 12.43], [-5.98, 0.0, 14.46], [-7.45, 1.68, 15.31], [-5.98, 3.35, 16.16], [-8.13, 0.0, 18.19], [-5.29, 1.68, 19.04], [-8.13, 3.35, 19.89], [-5.98, 0.0, 21.93], [-7.49, 1.66, 22.67], [-6.03, 3.31, 23.58], [-7.6, -0.19, 25.76], [-5.31, 0.38, 26.32], [-7.83, 2.5, 31.14], [-1.71, 4.93, 6.85], [-3.13, 1.6, 7.63], [-1.69, 3.26, 8.55], [-3.86, 5.02, 10.73], [-0.98, 1.68, 11.58], [-3.82, 3.35, 12.43], [-1.66, 0.0, 14.46], [-3.14, 1.68, 15.31], [-1.66, 3.35, 16.16], [-3.82, 0.0, 18.19], [-0.98, 1.68, 19.04], [-3.82, 3.35, 19.89], [-1.66, 0.0, 21.93], [-3.1, 1.66, 22.84], [-1.65, 3.37, 23.64], [-4.02, -1.5, 26.77], [-1.42, 1.27, 27.57], [-4.18, 3.0, 29.09], [-14.65, 4.93, 6.85], [-16.06, 1.6, 7.63], [-14.63, 3.26, 8.55], [-16.79, 5.02, 10.73], [-13.92, 1.68, 11.58], [-16.76, 3.35, 12.43], [-14.6, 0.0, 14.46], [-16.07, 1.68, 15.31], [-14.6, 3.35, 16.16], [-16.76, 0.0, 18.19], [-13.92, 1.68, 19.04], [-16.76, 3.35, 19.89], [-14.6, 0.0, 21.93], [-16.14, 1.66, 22.6], [-14.81, 3.37, 23.64], [-17.26, 0.62, 25.73], [-15.1, 1.64, 26.1], [-15.79, 3.7, 29.03], [-16.74, 4.03, 40.41], [-1.21, 1.51, 40.3], [-16.73, 1.52, 37.88], [-1.21, 4.03, 38.06], [-16.73, 4.03, 35.6], [-1.2, 1.51, 35.6], [-16.77, 1.32, 33.07], [-1.31, 3.94, 33.28], [-16.76, 3.72, 31.21], [0.2, 1.19, 30.0], [-2.94, 4.03, 40.41], [-4.66, 1.51, 40.3], [-2.93, 1.52, 37.88], [-4.66, 4.03, 38.06], [-2.93, 4.03, 35.6], [-4.65, 1.51, 35.6], [-2.94, 1.52, 33.14], [-4.65, 4.01, 33.13], [-0.52, 3.72, 27.44], [-3.07, 0.27, 30.48], [-6.39, 4.03, 40.41], [-8.11, 1.51, 40.3], [-6.38, 1.52, 37.88], [-8.11, 4.03, 38.06], [-6.38, 4.03, 35.6], [-8.1, 1.51, 35.6], [-6.3, 1.5, 32.81], [-8.14, 4.01, 33.43], [-9.74, 3.62, 27.0], [-6.61, 0.14, 29.32], [-9.84, 4.03, 40.41], [-11.56, 1.51, 40.3], [-9.83, 1.52, 37.88], [-11.56, 4.03, 38.06], [-9.83, 4.03, 35.6], [-11.55, 1.51, 35.6], [-9.68, 1.39, 32.79], [-11.66, 3.85, 33.24], [-10.09, 3.5, 30.87], [-10.31, 0.86, 29.86], [-13.29, 4.03, 40.41], [-15.01, 1.51, 40.3], [-13.28, 1.52, 37.88], [-15.01, 4.03, 38.06], [-13.28, 4.03, 35.6], [-15.0, 1.51, 35.6], [-13.29, 1.29, 33.06], [-14.88, 3.84, 33.26], [-13.59, 3.26, 30.28], [-13.55, 0.73, 28.71]], "largest_force_eV_per_A": 0.062}, "notes_on_the_results": {"warnings": ["The joined cell has rearranged, moving an atom of Se in Se by 3.9 Å and an atom of Li in LiTl by 5.1 Å, and another search could end elsewhere.", "The crystals have begun to react or mix, and the values include that. These atoms have lost at least half of their shortest bonds to their own crystal, and are bonded to the other: 2 Se of Se (from Se to Tl), 5 Se of Se (from Se to Li), 2 Li of LiTl (from Tl to Se) and 2 Tl of LiTl (from Li to Se)."]}, "run_times": ["structure search with the learned potential PET-MAD and D3 (122 atoms): 233 s on 16 vCPUs (AMD EPYC).", "r²SCAN+rVV10 potentials and edges of a bulk crystal in our DFT code (3 atoms): 14 s on 16 vCPUs (Intel Xeon).", "HSE06 band edges of a bulk crystal in our DFT code (3 atoms): 12 s on 16 vCPUs (AMD EPYC).", "r²SCAN+rVV10 relaxation of a slab in our DFT code, 4 runs (50 to 122 atoms): 65 to 3,633 s each on 16 vCPUs (AMD EPYC, Intel Xeon).", "r²SCAN+rVV10 single point of a slab in our DFT code, 3 runs (50 to 122 atoms): 51 to 334 s each on 16 vCPUs (Intel Xeon)."]}